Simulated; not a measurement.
{"formula": "La5Pt2Al3", "space_group": "Cmcm", "property": "orbital make-up of the electronic states", "method": {"name": "r²SCAN, with Löwdin's projections of the states", "program": "our DFT code", "known_error": "In our tests on 61 crystals, our DFT code and VASP agreed within 0.05 eV on a centre and 1 point on a share nine times in ten, but another choice of orbitals often changes a share by 10 to 60% of itself, and typically moves a centre by 0.1 eV, or by 0.3 for an early metal's d and 0.7 for a metal's p."}, "notes": ["Our DFT code projects the states on free atoms' orbitals, made orthogonal by Löwdin's method, and our own script averages over energy, so counts and shares are approximate.", "A shell's centre is the mean energy of the middle 80% of its filled states, over all its element's atoms, and its marks are the means around their 10% and 90% points. Its count includes its share of the bonds, so a formally empty shell has one too.", "Energies are from the Fermi level, and states are counted down to −12 eV, or −17 for La 5d and Al 3p. A shell may have gaps between its marks, so its centre is a mean and needn't be a level. Weight in a distant band can pull a mark far out, and the centre too.", "Densities of states are of both spins, and are converged to about 5%, except beside narrow peaks and in dips. Those at the Fermi level are averaged over about 0.1 eV, so beside a steep edge they take in its tail.", "The rest of the states lies in shells that aren't named, such as most elements' outer s, or in no orbital, as between the atoms. Most metals' empty p shells aren't projected on, so their neighbours' counts and shares take in part of that weight.", "The d shell of La is wide enough to take in part of the neighbours' states, so its weight in the filled states and at the Fermi level can be too high.", "The f shell of La is empty in the free atom, so its count is mixed in from other states, and its weight in the filled states and at the Fermi level depends much on the projection.", "These states are calculated without spin–orbit coupling, which would split Pt 5d."], "values": {"filled_shells": {"La 5d": {"electrons_per_atom": 2.2, "centre_eV": -1.66, "lower_mark_eV": -4.8, "upper_mark_eV": -0.2}, "La 4f": {"electrons_per_atom": 0.1, "centre_eV": -1.41, "lower_mark_eV": -4.1, "upper_mark_eV": -0.1}, "Pt 5d": {"electrons_per_atom": 8.9, "centre_eV": -3.78, "lower_mark_eV": -5.1, "upper_mark_eV": -2.6}, "Al 3p": {"electrons_per_atom": 2.1, "centre_eV": -1.76, "lower_mark_eV": -4.5, "upper_mark_eV": -0.3}}, "states_at_the_fermi_level_per_eV_per_atom": 0.8, "mean_states_per_eV_per_atom_in_ranges_from_the_fermi_level": {"−1.5 to 0 eV": 0.82, "−0.3 to 0 eV": 0.89, "0 to 0.3 eV": 0.63, "0 to 1.5 eV": 0.97}, "shares_at_the_fermi_level_percent": {"La 5d": 61, "Al 3p": 18, "La 4f": 6, "Pt 5d": 6, "the rest": 9}, "states_at_the_fermi_level_per_eV_per_atom_of_its_element": {"La 5d": 0.97, "La 4f": 0.099, "Pt 5d": 0.23, "Al 3p": 0.49}}, "structure": {"cell": {"a": 14.419, "b": 7.143, "c": 10.594}, "sites": [["La", "4c", 0, 0.1196, 0.25], ["La", "8e", 0.3698, 0, 0], ["La", "8g", 0.2148, 0.7609, 0.25], ["Pt", "8f", 0, 0.183, 0.5631], ["Al", "4c", 0, 0.6042, 0.25], ["Al", "8e", 0.1477, 0, 0]], "relaxed_in": "r²SCAN", "starting_structure": "a guess, made by putting other elements into another crystal's structure, and relaxing or resizing it with learned potentials"}, "ground_state": {"method": "r²SCAN", "program": "our DFT code", "energy_above_hull_meV_per_atom": 47, "magnetic_order": "none"}, "notes_on_the_results": {"notes": ["Within 1.5 eV of the Fermi level the density of states, per eV and atom and averaged over about 0.1 eV, is highest (1.27) at the upper end of that range. Within 1.5 eV of the Fermi level it is lowest (0.54) at the lower end of that range."]}, "run_times": {"this_property": ["Our DFT code, r²SCAN single point with density of states (20 atoms, 144 k-points, 700-point k-mesh for the density of states): 2.1 min on 16 vCPUs (Intel Xeon)."]}}